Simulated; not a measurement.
{"material": "amorphous As₂₂Si₁₂Te₅₂.₈Se₁₃.₂", "family": "chalcogenide glasses", "design": {"Ge": 0, "As": 22, "Sb": 0, "Si": 12, "Ga": 0, "chalcogens": {"Te": 80, "Se": 20}}, "nominal_atomic_percent": {"As": 22, "Si": 12, "Te": 52.8, "Se": 13.2}, "method": "One small cell of this glass, which a learned potential quenched from the melt. r²SCAN-D3 in the DFT code relaxed the atoms without spin, in a cell whose volume the potential had set, and HSE06 was run on the result. A gap lies between a cell's highest filled and lowest empty levels at Γ. The gap without tail states leaves about four orbitals per hundred atoms out of each band. The formation energy is from the elements' crystals, with no correction. The quench is many orders of magnitude faster than any real melt's, and the glass has no hydrogen or pores, so a deposited film may be denser or lighter. This composition may crystallise or unmix when it is really melted. In tests r²SCAN-D3 lowered the potential's resting cells by 20 to 75 meV/atom, so the potential's structures are approximate.", "check_against_measurements": "None of these values has been checked against measurements.", "atoms_in_the_cell": {"As": 18, "Se": 11, "Si": 10, "Te": 43}, "shows_crystalline_order": false, "formation_energy_ev_per_atom": 0.003, "r2scan_gap_ev": 0.909, "r2scan_gap_without_tail_states_ev": 1.291, "hse06_gap_ev": 1.303, "hse06_gap_without_tail_states_ev": 1.705, "relaxation": {"converged": true, "steps": 31, "energy_change_ev": -2.305, "largest_force_left_ev_per_angstrom": 0.054}, "structure_from_the_learned_potential": {"cubic_cell_side_angstrom": 14.048, "positions_angstrom": {"As": [[3.184, 9.324, 8.661], [10.282, 13.049, 1.376], [13.787, 13.88, 2.978], [7.534, 12.854, 12.701], [9.793, 8.825, 10.766], [12.511, 7.902, 8.176], [11.957, 6.378, 12.124], [13.045, 5.818, 4.391], [5.831, 10.696, 2.165], [3.759, 5.959, 12.356], [1.508, 9.399, 3.726], [4.24, 11.627, 11.067], [4.202, 2.899, 2.675], [2.639, 11.341, 0.523], [6.109, 3.347, 13.422], [12.528, 9.53, 6.311], [11.186, 1.148, 6.536], [3.63, 0.335, 7.291]], "Se": [[12.094, 8.754, 11.465], [1.456, 11.722, 6.986], [2.315, 5.021, 8.902], [9.64, 3.971, 5.029], [6.409, 3.326, 1.784], [3.995, 2.6, 6.427], [12.46, 13.657, 7.931], [10.02, 7.685, 4.246], [1.909, 8.003, 7.054], [2.435, 1.203, 9.255], [12.59, 12.325, 4.441]], "Si": [[0.261, 3.707, 13.57], [3.517, 3.1, 8.595], [10.737, 5.553, 3.812], [0.824, 9.738, 6.017], [10.137, 8.099, 8.479], [3.484, 8.319, 12.317], [4.206, 5.715, 10.028], [13.837, 13.107, 6.207], [12.287, 8.085, 4.435], [10.305, 4.619, 7.121]], "Te": [[5.086, 5.463, 5.505], [6.363, 11.413, 4.66], [5.668, 3.654, 9.774], [0.061, 3.411, 2.024], [6.044, 8.111, 5.246], [11.878, 0.145, 11.969], [2.415, 2.551, 12.876], [3.076, 1.066, 1.103], [12.356, 3.134, 12.126], [0.45, 13.316, 11.844], [5.049, 13.736, 12.378], [8.097, 9.699, 1.191], [0.274, 6.226, 13.273], [10.461, 7.165, 0.134], [8.67, 2.948, 12.815], [9.1, 13.635, 5.999], [5.262, 13.938, 4.136], [9.731, 11.281, 9.805], [2.463, 8.695, 0.555], [2.44, 11.784, 3.113], [5.053, 8.229, 2.664], [0.072, 11.621, 13.98], [2.52, 5.825, 4.508], [5.31, 7.738, 9.007], [6.261, 5.986, 13.069], [10.2, 4.788, 1.453], [10.185, 2.555, 8.532], [11.933, 1.658, 2.347], [8.584, 6.18, 8.064], [5.846, 11.568, 8.934], [9.166, 10.149, 7.318], [1.606, 8.851, 10.712], [8.505, 0.758, 11.139], [13.258, 9.257, 2.433], [5.565, 9.752, 12.393], [10.722, 11.762, 13.15], [6.054, 0.189, 8.433], [7.797, 13.858, 1.071], [7.576, 1.372, 4.566], [2.956, 5.135, 1.858], [0.809, 1.045, 5.068], [12.721, 5.457, 7.052], [9.885, 10.901, 2.877]]}}, "structure_relaxed_by_dft": {"cubic_cell_side_angstrom": 14.048, "positions_angstrom": {"As": [[3.061, 9.165, 8.536], [9.77, 13.581, 1.092], [0.24, 13.998, 2.864], [7.281, 12.986, 12.271], [9.386, 9.423, 10.715], [12.2, 8.381, 8.361], [11.863, 5.373, 12.022], [12.878, 6.018, 4.839], [5.928, 10.633, 1.988], [3.79, 6.052, 12.388], [1.442, 9.101, 3.818], [4.15, 11.519, 10.83], [4.302, 3.012, 2.661], [2.337, 11.217, 0.629], [6.208, 3.597, 13.544], [12.326, 9.784, 6.335], [11.551, 1.451, 6.395], [4.11, 0.2, 7.03]], "Se": [[11.354, 8.61, 11.816], [1.502, 11.597, 6.972], [2.397, 4.725, 8.887], [9.466, 4.19, 5.43], [6.498, 3.666, 1.899], [4.671, 2.498, 6.536], [12.616, 13.718, 7.667], [9.753, 7.786, 4.307], [1.551, 7.85, 7.153], [2.69, 0.965, 8.934], [13.047, 12.35, 4.189]], "Si": [[0.289, 3.564, 13.831], [3.78, 2.921, 8.608], [10.575, 5.652, 4.05], [0.647, 9.662, 6.033], [9.787, 8.369, 8.623], [3.348, 8.391, 12.388], [4.177, 5.628, 10.064], [0.068, 13.16, 6.017], [11.973, 8.213, 4.628], [10.21, 4.713, 7.521]], "Te": [[5.053, 5.656, 5.449], [6.398, 11.468, 4.46], [5.729, 3.656, 10.045], [0.183, 3.484, 2.309], [5.42, 8.411, 5.493], [11.624, 13.436, 11.374], [2.518, 2.635, 13.026], [3.445, 1.115, 1.059], [12.164, 2.815, 12.772], [0.317, 13.373, 12.255], [4.748, 13.729, 11.992], [8.363, 9.818, 1.165], [0.358, 5.798, 12.675], [10.512, 6.783, 13.819], [8.76, 2.904, 13.104], [9.729, 13.806, 5.478], [5.663, 0.032, 4.145], [10.362, 11.4, 9.175], [1.934, 8.627, 0.394], [2.501, 11.43, 3.22], [5.242, 8.197, 2.706], [13.798, 11.867, 0.433], [2.494, 5.578, 4.54], [5.197, 7.682, 8.92], [6.382, 6.174, 12.881], [10.18, 4.606, 1.844], [10.614, 2.523, 8.643], [12.23, 1.572, 2.447], [8.728, 6.089, 8.971], [6.054, 11.247, 8.961], [8.81, 10.063, 7.052], [1.588, 8.954, 10.711], [8.361, 1.07, 11.124], [13.173, 8.862, 2.509], [5.409, 9.844, 12.459], [10.345, 11.839, 13.21], [6.457, 13.829, 8.221], [7.167, 13.738, 0.681], [8.202, 1.255, 3.738], [2.994, 5.143, 1.845], [1.295, 1.083, 5.155], [12.532, 5.859, 7.46], [9.865, 11.502, 2.705]]}}, "run_times": ["a learned potential's quench at 0.5 K/ps in LAMMPS, 4 melts to a run, 4 runs (400 to 401 atoms): 6,552 to 7,493 s each on 4 vCPUs (AMD EPYC).", "a learned potential's quench of 6 small cells in LAMMPS (82 atoms): 287 s on 4 vCPUs (AMD EPYC).", "r²SCAN-D3 relaxation, 6 runs (81 to 83 atoms): 118 to 600 s each on 16 vCPUs (AMD EPYC).", "r²SCAN-D3 single point, 6 runs (81 to 83 atoms): 11 to 21 s each on 16 vCPUs (AMD EPYC).", "HSE06 single point, 6 runs (81 to 83 atoms): 30 to 81 s each on 16 vCPUs (AMD EPYC)."]}